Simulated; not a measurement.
{"material": "Fm-3m CaF₂(111) on R-3m GeSb₂Te₄(0001)", "family": "junctions of semiconductors and insulators", "design": {"substrate": "GeSb2Te4", "film": "CaF2", "fit": 1}, "method": "One abrupt interface between two stoichiometric slabs in vacuum, at 0 K, with the film strained to the substrate. Indices are on the axes of each space group's standard setting. Each crystal was relaxed beforehand in r²SCAN+rVV10 in VASP. The learned potential PET-MAD ranked its faces and endings, and with D3 chose the arrangement, and but for magnetic metals and some other magnets set the film's thinning and inner displacements and each slab's far face, which DFT holds as they are. r²SCAN+rVV10 in our DFT code (PAW, 480 eV, dipole correction) relaxed up to 6 Å on each side of the interface, and the same atoms of each slab alone, for up to three pairs of endings. The values are those of the pair with the highest work of separation less the cost of its two cuts, which is the potential's less what the bare slabs gain in DFT. Band edges are those of the unstrained bulk crystals in HSE06, plus any spin–orbit shift, lined up by the atoms' potentials in each slab's middle, and followed to the interface along any field there. The spin–orbit shifts of GeSb₂Te₄ are HSE06's own, on that build. They're how far the whole zone's edges move, against the mean potential, when the coupling is turned on.", "check_against_measurements": {"summary": "The valence offsets were compared with published measurements on 103 pairs, whatever face was measured, and the conduction offsets on 40, many of them derived from measured gaps. They were 0.91 and 0.93 eV off (root mean square). Half of the valence offsets were within 0.38 eV, but 19 missed by over 1 eV, and the worst by 3.9 eV. Sorted afterwards, those with a face that is said to be made neutral by a partly filled plane, or with a warning of a field, did no better than predicting no change, and those with a gap of over 6 eV were about 1.2 eV off. The work and the dipole are unchecked. About a fifth of the library was added after this comparison: most of its magnets, ordered alloys and semimetals, every crystal of over 24 atoms, and those with Pr, Nd or a noble gas.", "properties": {"valence offset": {"bar": "missed, with a mean error in a change of 0.92 eV, against a bar of 0.35 and 1.76 for predicting no change", "least_change_taken_as_resolved": "0.95 eV"}, "conduction offset": {"bar": "missed, with a mean error in a change of 0.70 eV, against a bar of 0.35 and 1.42 for predicting no change", "least_change_taken_as_resolved": "0.95 eV"}}}, "known_limit": "Our DFT code often warns that a k-mesh, which is shifted off Γ, lacks the crystal's symmetry. For 107 bulk crystals with that warning, the HSE06 gaps were within 0.1 eV of VASP's. Its effect on the slabs is untested.", "warnings": ["GeSb₂Te₄ is a small ordered cell, which stands for a crystal whose mixed atoms are usually disordered. Its gap and band edges may differ from a random one's by a few tenths of an eV.", "Nothing tests how far the two crystals would react in time, or whether this interface could be grown. Other faces, endings or oxygen contents can give very different values."], "caution": "Some of these results are doubtful; see the notes after them.", "substrate": {"formula": "GeSb2Te4", "space_group": "R-3m", "lattice_lengths_A": [4.26, 4.26, 41.25], "face": "(0001)", "cells_in_the_ending": 1, "outer_planes_before_relaxing": "Te, Sb at 1.7 Å", "on_the_relaxed_bare_face": "each element's outermost atom lies at a depth of 0.0 Å for Te, 1.7 Å for Sb and 5.4 Å for Ge", "hse06_gap_eV": 0.12, "r2scan_rvv10_gap_without_spin_orbit_coupling_eV": 0.31, "spin_orbit_coupling_included": true, "bare_ionisation_energy_eV": 4.57, "bare_electron_affinity_eV": 4.44}, "film": {"formula": "CaF2", "space_group": "Fm-3m", "lattice_lengths_A": [5.427, 5.427, 5.427], "face": "(111)", "cells_in_the_ending": 1, "outer_planes_before_relaxing": "F, Ca at 0.8 Å, F at 1.6 Å", "on_the_relaxed_bare_face": "each element's outermost atom lies at a depth of 0.0 Å for F and 0.9 Å for Ca", "note": "The lattice lengths are the unstrained crystal's, and the bare levels the strained film's.", "hse06_gap_eV": 9.49, "r2scan_rvv10_gap_without_spin_orbit_coupling_eV": 7.94, "spin_orbit_coupling_included": false, "bare_ionisation_energy_eV": 9.99, "bare_electron_affinity_eV": 0.49}, "fit": "4 cells of CaF₂(111) on 3 of GeSb₂Te₄(0001), with [1-10] along [10-10], in 47.1 Å² and 114 atoms; the film is strained by −3.9% and −3.9% in the plane and +4.2% along its normal", "values": {"valence_offset_eV": -5.57, "conduction_offset_eV": 3.79, "work_of_separation_J_per_m2": 0.21, "shortest_distance_across_A": 3.29, "interface_dipole_eV": -0.16, "alignment": "straddling (type I), with the lower conduction edge in GeSb₂Te₄ and the higher valence edge in GeSb₂Te₄"}, "standard_errors": {}, "definitions": {"valence_offset_eV": "The film's valence edge less the substrate's.", "conduction_offset_eV": "The film's conduction edge less the substrate's.", "work_of_separation_J_per_m2": "The energy to part the interface into two relaxed slabs, with the film still strained.", "shortest_distance_across_A": "The shortest distance between an atom of the substrate and one of the film.", "interface_dipole_eV": "How far joining raises the film's levels against the substrate's, from where a common vacuum level puts them."}, "search": ["the learned potential PET-MAD, with D3's dispersion, relaxed 32 placings, and has a work of separation of 0.27 J/m² for this one", "GeSb₂Te₄ ends, before relaxing and in one cell of its face, in Te, Sb at 1.7 Å", "CaF₂ ends, before relaxing and in one cell of its face, in F, Ca at 0.8 Å, F at 1.6 Å"], "other_endings": [], "bonding": "shortest distance across 3.29 Å (F–Te, the film's atom first); contacts within 1.17 times their covalent radii and 0.7 Å of both atoms' shortest: none", "structure": {"cell_A": [[0.0, 7.378, 0.0], [-6.39, -3.689, 0.0], [0.0, 0.0, 60.48]], "symbols": "Te Sb Te Ge Te Sb Te Te Sb Te Ge Te Sb Te Te Sb Te Ge Te Sb Te Te Sb Te Ge Te Sb Te Te Sb Te Ge Te Sb Te Te Sb Te Ge Te Sb Te F Ca F F Ca F F Ca F F Ca F F Ca F F Ca F F Ca F F Ca F F Ca F F Ca F F Ca F F Ca F F Ca F F Ca F F Ca F F Ca F F Ca F F Ca F F Ca F F Ca F F Ca F F Ca F F Ca F F Ca F", "substrate_atoms": 42, "positions_from_the_learned_potential_A": [[-4.26, 2.46, 7.44], [-2.12, 1.23, 9.14], [-4.26, 0.0, 11.15], [-4.26, 2.46, 12.81], [-2.13, 1.23, 14.5], [-2.13, 3.69, 16.5], [-4.26, 2.46, 18.2], [-2.13, 1.23, 21.16], [-4.26, 0.0, 22.86], [-4.26, 2.46, 24.87], [-2.13, 1.23, 26.56], [-2.14, 3.67, 28.2], [-4.26, 2.46, 30.22], [-2.12, 1.2, 31.9], [-6.39, -1.23, 7.44], [-4.25, 4.92, 9.14], [-6.39, -3.69, 11.15], [-6.39, -1.23, 12.81], [-4.26, 4.92, 14.5], [-4.26, -0.0, 16.5], [-6.39, -1.23, 18.2], [-4.26, -2.46, 21.16], [-6.39, -3.69, 22.86], [-6.39, -1.23, 24.87], [-4.26, -2.46, 26.56], [-4.27, 0.02, 28.19], [-0.0, 2.46, 30.22], [-4.23, -2.43, 31.91], [-2.13, 6.15, 7.44], [-6.38, 1.23, 9.14], [-2.13, 3.69, 11.15], [-2.13, 6.15, 12.81], [-0.0, 4.92, 14.5], [-0.0, 7.38, 16.5], [-2.13, 6.15, 18.2], [-0.0, 4.92, 21.16], [-2.13, 3.69, 22.86], [-2.13, -1.23, 24.87], [-0.0, 4.92, 26.56], [-6.37, 3.7, 28.19], [-2.13, 6.15, 30.22], [-0.04, 4.93, 31.91], [-1.06, 4.38, 53.04], [-5.32, 0.69, 52.15], [-6.39, 2.53, 51.29], [-5.33, 0.69, 49.75], [-0.01, 6.22, 48.9], [-1.07, 4.38, 48.05], [-0.0, 6.22, 46.48], [-1.07, 4.38, 45.63], [-5.33, 0.69, 44.78], [-1.07, 4.38, 43.21], [-5.33, 0.69, 42.36], [-0.0, 6.22, 41.52], [-5.33, 0.69, 39.93], [-0.0, 6.22, 39.11], [-1.06, 4.37, 38.22], [-6.39, 2.53, 36.67], [-1.06, 4.38, 35.85], [-5.3, 0.68, 34.92], [-1.06, 0.69, 53.04], [-5.32, -3.0, 52.15], [-6.39, -1.16, 51.29], [-5.33, -3.0, 49.75], [-0.01, 2.53, 48.9], [-1.07, 0.69, 48.05], [-0.0, 2.53, 46.48], [-1.07, 0.69, 45.63], [-5.33, -3.0, 44.78], [-1.07, 0.69, 43.21], [-5.33, -3.0, 42.36], [-0.0, 2.53, 41.52], [-5.33, -3.0, 39.93], [-6.39, -1.16, 39.11], [-1.07, 0.69, 38.23], [-6.39, -1.16, 36.66], [-1.07, 0.68, 35.85], [-5.34, -3.02, 34.92], [-4.26, 2.53, 53.04], [-2.13, 2.53, 52.15], [-3.19, 4.38, 51.29], [-2.13, 2.53, 49.75], [-3.2, 4.38, 48.9], [-4.26, 2.53, 48.05], [-3.2, 4.38, 46.48], [-4.26, 2.53, 45.63], [-2.13, 2.53, 44.78], [-4.26, 2.53, 43.21], [-2.13, 2.53, 42.36], [-3.2, 4.38, 41.52], [-2.13, 2.53, 39.93], [-3.19, 4.38, 39.11], [-4.26, 2.53, 38.23], [-3.19, 4.37, 36.67], [-4.26, 2.53, 35.86], [-2.13, 2.55, 34.92], [-4.26, -1.15, 53.04], [-2.13, -1.16, 52.15], [-3.19, 0.69, 51.29], [-2.13, -1.16, 49.75], [-3.2, 0.69, 48.9], [-4.26, -1.16, 48.05], [-3.2, 0.69, 46.48], [-4.26, -1.16, 45.63], [-2.13, -1.16, 44.78], [-4.26, -1.16, 43.21], [-2.13, -1.16, 42.36], [-3.2, 0.69, 41.52], [-2.13, -1.16, 39.93], [-3.2, 0.69, 39.11], [-4.26, -1.16, 38.23], [-3.19, 0.68, 36.67], [-4.26, -1.17, 35.85], [-2.13, -1.16, 34.91]], "relaxed_positions_A": [[-4.26, 2.46, 7.44], [-2.12, 1.23, 9.14], [-4.26, 0.0, 11.15], [-4.26, 2.46, 12.81], [-2.13, 1.23, 14.5], [-2.13, 3.69, 16.5], [-4.26, 2.46, 18.2], [-2.13, 1.23, 21.16], [-4.26, 0.0, 22.86], [-4.26, 2.46, 24.87], [-2.13, 1.23, 26.56], [-2.13, 3.67, 28.23], [-4.26, 2.46, 30.23], [-2.13, 1.2, 31.94], [-6.39, -1.23, 7.44], [-4.25, 4.92, 9.14], [-6.39, -3.69, 11.15], [-6.39, -1.23, 12.81], [-4.26, 4.92, 14.5], [-4.26, 0.0, 16.5], [-6.39, -1.23, 18.2], [-4.26, -2.46, 21.16], [-6.39, -3.69, 22.86], [-6.39, -1.23, 24.87], [-4.26, -2.46, 26.56], [-4.27, 0.01, 28.23], [-0.0, 2.46, 30.25], [-4.23, -2.44, 31.94], [-2.13, 6.15, 7.44], [-6.38, 1.23, 9.14], [-2.13, 3.69, 11.15], [-2.13, 6.15, 12.81], [0.0, 4.92, 14.5], [0.0, 7.38, 16.5], [-2.13, 6.15, 18.2], [0.0, 4.92, 21.16], [-2.13, 3.69, 22.86], [-2.13, -1.23, 24.87], [0.0, 4.92, 26.56], [-6.37, 3.7, 28.23], [-2.13, 6.15, 30.26], [-0.03, 4.93, 31.94], [-1.06, 4.38, 53.01], [-5.32, 0.68, 52.13], [-6.39, 2.53, 51.27], [-5.33, 0.68, 49.72], [-0.0, 6.22, 48.87], [-1.07, 4.37, 48.02], [0.0, 6.22, 46.45], [-1.06, 4.37, 45.6], [-5.32, 0.68, 44.75], [-1.06, 4.37, 43.18], [-5.32, 0.68, 42.34], [0.0, 6.22, 41.49], [-5.32, 0.68, 39.93], [-0.0, 6.22, 39.08], [-1.06, 4.37, 38.23], [-6.39, 2.53, 36.69], [-1.06, 4.38, 35.83], [-5.3, 0.68, 34.98], [-1.06, 0.69, 53.01], [-5.32, -3.01, 52.13], [-6.39, -1.16, 51.27], [-5.33, -3.01, 49.72], [-0.0, 2.53, 48.87], [-1.07, 0.68, 48.02], [0.0, 2.53, 46.45], [-1.06, 0.68, 45.6], [-5.32, -3.0, 44.75], [-1.06, 0.68, 43.18], [-5.32, -3.01, 42.34], [0.0, 2.53, 41.49], [-5.32, -3.01, 39.93], [-6.39, -1.16, 39.08], [-1.06, 0.68, 38.23], [-6.39, -1.16, 36.68], [-1.07, 0.68, 35.83], [-5.34, -3.02, 34.98], [-4.26, 2.53, 53.01], [-2.13, 2.53, 52.13], [-3.19, 4.37, 51.27], [-2.13, 2.53, 49.72], [-3.2, 4.37, 48.87], [-4.26, 2.53, 48.02], [-3.19, 4.37, 46.45], [-4.26, 2.53, 45.6], [-2.13, 2.53, 44.75], [-4.26, 2.53, 43.18], [-2.13, 2.53, 42.34], [-3.19, 4.37, 41.49], [-2.13, 2.53, 39.93], [-3.19, 4.37, 39.08], [-4.26, 2.53, 38.23], [-3.19, 4.38, 36.69], [-4.26, 2.53, 35.85], [-2.14, 2.55, 34.97], [-4.26, -1.16, 53.01], [-2.13, -1.16, 52.13], [-3.19, 0.68, 51.27], [-2.13, -1.16, 49.72], [-3.2, 0.68, 48.87], [-4.26, -1.16, 48.02], [-3.19, 0.68, 46.45], [-4.26, -1.16, 45.6], [-2.13, -1.16, 44.75], [-4.26, -1.16, 43.18], [-2.13, -1.16, 42.34], [-3.19, 0.68, 41.49], [-2.13, -1.16, 39.93], [-3.19, 0.68, 39.09], [-4.26, -1.16, 38.23], [-3.19, 0.68, 36.69], [-4.26, -1.17, 35.84], [-2.13, -1.16, 34.95]], "largest_force_eV_per_A": 0.077}, "notes_on_the_results": {"warnings": ["Spin–orbit coupling may close or invert GeSb₂Te₄'s gap, so its edges may be out by a few tenths of an eV.", "In the slab of CaF₂, the elements' potentials have shifted from the bulk's by amounts that differ by 0.33 eV, and their mean places its edges.", "The comparison with measurements had no search of the whole zone, and took every spin–orbit shift from r²SCAN, so it doesn't test how the edges of GeSb₂Te₄ are found here."]}, "run_times": ["structure search with the learned potential PET-MAD and D3 (114 atoms): 204 s on 16 vCPUs (AMD EPYC).", "r²SCAN+rVV10 potentials and edges of a bulk crystal in our DFT code, 2 runs (3 to 7 atoms): 9 to 18 s each on 16 vCPUs (Intel Xeon).", "HSE06 band edges of a bulk crystal in our DFT code, 2 runs (3 to 7 atoms): 5 to 31 s each on 16 vCPUs (AMD EPYC, Intel Xeon).", "r²SCAN+rVV10 relaxation of a slab in our DFT code, 3 runs (42 to 114 atoms): 52 to 1,016 s each on 16 vCPUs (AMD EPYC).", "r²SCAN+rVV10 single point of a slab in our DFT code, 3 runs (42 to 114 atoms): 41 to 200 s each on 16 vCPUs (AMD EPYC, Intel Xeon).", "HSE06 band edges of GeSb₂Te₄, at listed points and over the zone, in our DFT code (7 atoms): 35 s on 16 vCPUs (Intel Xeon).", "HSE06 band edges of GeSb₂Te₄ over the zone, without and with spin–orbit coupling, each started from r²SCAN, in our DFT code (7 atoms): 131 s on 16 vCPUs (Intel Xeon).", "HSE06 band edges of CaF₂, at listed points and over the zone, in our DFT code (3 atoms): 7 s on 16 vCPUs (AMD EPYC)."]}